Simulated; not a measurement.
{"series": "Adsorption of compounds of Ta on bare C54-TiSi₂(001)", "what_changes": "the ligands", "about": "These values are gathered from the members' own records, and the series may have further members that aren't given here. A pair of members is compared in the methods that have both. The methods disagree on it if two put it in opposite orders, each by more than any stated margin, and it's otherwise too close to tell if one is within that margin. Signs are counted likewise. A percentage is null where the mean size is within the margin. Agreement between methods doesn't show that they're right.", "quantities": [{"quantity": "adsorption energy, in eV", "methods_and_checks": ["Plane-wave PAW DFT, with one adsorbate in a periodic slab's cell. A learned potential proposed the poses, r²SCAN+rVV10 relaxed the best, and the other functionals took its lowest structure, which they relaxed again on metals and left as it was elsewhere, so another form may be lower in them. Each value is for the lowest structure found in which the adsorbate stays whole, counted from the clean slab and the free adsorbate, and is negative for binding. A member that reacted in every start, or in effect in its lowest structure, is missing. Reactions weren't searched for and no barrier was calculated, so a member with no remark on a lower product may be only metastable too. Members can also differ in their cell, as each one's coverage shows, and unlike surfaces in their slab's thickness and in how fully they're ended."], "members": [{"member": "TaF5", "note": "0.6 per nm²; F bonded to the surface's Ti at 1.97 Å; counted from a metastable form of the clean slab; counted from the monomer, though its vapour can be largely dimers; the search also met a lower product of a reaction, at -3.71 eV in r²SCAN+rVV10; its class is unchecked against measurements", "r²SCAN+rVV10": -2.6, "optB88-vdW": -2.5}, {"member": "TaCl5", "note": "0.6 per nm²; Ta bonded to the surface's Si at 2.55 Å; counted from a metastable form of the clean slab; the search also met a lower product of a reaction, at -5.79 eV in r²SCAN+rVV10; its class is unchecked against measurements", "r²SCAN+rVV10": -5.1, "rev-vdW-DF2": -4.85, "optB88-vdW": -4.85}, {"member": "Ta(NMe2)5", "note": "0.6 per nm²; H bonded to the surface's Ti at 2.20 Å; counted from a metastable form of the clean slab; the search also met a lower product of a reaction, at -3.61 eV in r²SCAN+rVV10; its class is unchecked against measurements", "r²SCAN+rVV10": -1.59, "rev-vdW-DF2": -1.46, "optB88-vdW": -1.64}, {"member": "Ta(NtBu)(NEt2)3", "note": "0.6 per nm²; N bonded to the surface's Ti at 2.09 Å, with 1 Ta–N bond much stretched, with 3 Si–Si and 4 Si–Ti bonds of the slab opened; counted from a metastable form of the clean slab; the search also met a lower product of a reaction, at -3.26 eV in r²SCAN+rVV10; its class is unchecked against measurements; its own record has a doubt", "r²SCAN+rVV10": -2.6, "rev-vdW-DF2": -2.36}], "agreement": {"margin": 0.05, "all methods": {"on_each_member's_sign": {"agree": 4, "disagree": 0}, "on_each_pair's_order": {"agree": 5, "disagree": 0}}, "optB88-vdW against r²SCAN+rVV10": {"on_each_member's_sign": {"agree": 3, "disagree": 0}, "on_each_pair's_order": {"agree": 3, "disagree": 0}, "mean_difference": 0.1, "mean_absolute_difference_as_percent_of_the_mean_size": 4.3, "mean_absolute_difference_in_changes_between_members_as_percent_of_their_mean_size": 8.5}, "rev-vdW-DF2 against r²SCAN+rVV10": {"on_each_member's_sign": {"agree": 3, "disagree": 0}, "on_each_pair's_order": {"agree": 3, "disagree": 0}, "mean_difference": 0.207, "mean_absolute_difference_as_percent_of_the_mean_size": 6.7, "mean_absolute_difference_in_changes_between_members_as_percent_of_their_mean_size": 3.4}}}]}